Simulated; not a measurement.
{"formula": "Ba4InIr3O12", "space_group": "C2/m", "property": "Bader charges", "method": {"name": "r²SCAN, with Bader's analysis of the density", "program": "our DFT code", "known_error": "In our tests on over 100 crystals, our DFT code's and VASP's mean charges of an element differed by 0.01 e in the median, and by about 0.3 e at most, in perchlorates, where our DFT code's match a calculation with all the electrons."}, "notes": ["Sites are numbered by element in the order of the structure's list, and are given only where an element's atoms differ by 0.05 e or more.", "A Bader charge is not an oxidation state: in a salt it's usually smaller, and in an alloy it also counts how the atoms share the space.", "Our own script averages the atoms' charges, and gives any maximum of the density on a bond between two like atoms of a non-metal or metalloid to those atoms.", "Electrons between the atoms, as in an electride, count as an atom's unless the density has a maximum there.", "The values leave out spin–orbit coupling.", "The remaining notes are on the crystal's structure and ground state.", "The ground state's band edges weren't searched for again with spin–orbit coupling, so its gap with that may be too wide. The ground state's two gaps alone don't show whether spin–orbit coupling has inverted the bands.", "Without a U, r²SCAN can turn an insulating oxide or halide with moments into a metal.", "The magnetic orders were compared without spin–orbit coupling, which is strong on Ir, and can change which is lowest.", "r²SCAN can give a metal moments that are too large, or that the real one lacks, and can choose the wrong order."], "values": {"mean_charges_e": {"Ba": 1.62, "In": 2.03, "Ir": 1.74, "O": -1.14}, "charges_of_unlike_sites_e": {"Ir1": 1.61, "Ir2": 1.8, "O1": -1.22, "O2": -1.09, "O3": -1.2, "O4": -1.07}, "mean_basin_volumes_Å3": {"Ba": 22.4, "In": 10.8, "Ir": 11.5, "O": 12.6}}, "structure": {"cell": {"a": 10.159, "b": 5.792, "c": 10.41, "beta": 111.26}, "sites": [["Ba", "4i", 0.1295, 0, 0.3806], ["Ba", "4i", 0.2833, 0, 0.8658], ["In", "2a", 0, 0, 0], ["Ir", "2d", 0, 0.5, 0.5], ["Ir", "4i", 0.4223, 0, 0.2395], ["O", "4i", 0.2251, 0, 0.1041], ["O", "4i", 0.3765, 0, 0.6153], ["O", "8j", 0.0212, 0.2584, 0.8623], ["O", "8j", 0.1231, 0.2695, 0.6369]], "relaxed_in": "r²SCAN", "starting_structure": "a guess, made by putting other elements into another crystal's structure, and relaxing or resizing it with learned potentials"}, "ground_state": {"method": "r²SCAN", "program": "our DFT code", "energy_above_hull_meV_per_atom": 0, "magnetic_order": "antiferromagnetic"}, "notes_on_the_results": {"notes": ["The remaining notes are on the crystal's structure and ground state.", "The ground state's Fermi level lies about 0.4 eV below a gap of about 0.3 eV, with 4 holes between them for every 40 atoms."]}, "run_times": {"this_property": ["Our DFT code, r²SCAN single point with Bader charges (40 atoms, 200 k-points, spin-polarised): 4.2 min on 16 vCPUs (AMD EPYC)."]}}